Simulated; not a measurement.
{"series": "Thermal ALD on NiAl(110) from NiCl2", "what_changes": "the co-reactant", "about": "These values are gathered from the members' own records, and the series may have further members that aren't given here. A pair of members is compared in the methods that have both. The methods disagree on it if two put it in opposite orders, each by more than any stated margin, and it's otherwise too close to tell if one is within that margin. Signs are counted likewise. A percentage is null where the mean size is within the margin. Agreement between methods doesn't show that they're right.", "quantities": [{"quantity": "the lowest temperature at which the film grows, limited or not, in K", "methods_and_checks": ["Our own mean-field simulations of thermal ALD on one face of the film, every 25 °C from 50 to 650 °C, with rate constants from plane-wave DFT: rev-vdW-DF2's structures and vibrations, and each functional's single points. The model has only the film's own surface and buries free carbon only where a quantity says so, so it can miss the decomposition that ends a real window. It assumes that by-products never return, so that an uphill cycle can run, that a dose of Si or B limits itself, and that just one layer of a compound film can react in a cycle, and mixes freely. It also assumes that H and a co-reactant's own species don't crowd the precursor's, though in DFT's layers they do. Many windows rest on that, so a note gives rev-vdW-DF2's value with shared crowding where it differs. Each cycle has its own list of steps, whose choice can change a carbon-bearing precursor's growth hundreds of times, and decide whether there is any. A full layer can jam, since a step's products need their whole size in it, which can give a false lack of growth. Growth can be very sensitive to those sizes: making one residue 7% smaller cut one cycle's a hundredfold, and giving fragments that differ only in H their own sizes, in place of one, moved some onsets by over 200 K, in several functionals alike. Growth counts as the film's where it's near its composition, the precursor doesn't go on depositing with its residues, and no one foreign solid stays favoured, with over one atom a nm² of its foreign elements on the face, through all the doses (in unlimited growth, the precursor's) of the last cycle, or of most of the last ones where they swing. One usually is after some dose, so a real film may be impure. Growth doesn't count as self-limited where a longer dose of the precursor, or of a co-reactant with Al or Zn, was found to raise the deposit steeply, to several layers. All four functionals put every checked deposition from a halide, a carbonyl or RuO4 too far uphill, by about half of its enthalpy's mean size, so a lack of growth, or etching, may be false even where they agree. This model missed our pass mark against published processes (70% of each outcome right, and temperatures within 50 K, better than guessing their median and 75% in order). So did an earlier version, whose cases guided its changes. It ran at its own doses, on flat faces, and is fitted to no case, but wasn't built blind to any. Growth counted, self-limited or not, at any temperature that the paper tried, unless one foreign solid stayed favoured. The figures are rev-vdW-DF2's. Its new cases are too few for a pass. Of 6 processes that grew the metal, it grew it in 3, but all of those are just old cases with one more dose. In 6 that grew an oxide or a nitride, it grew no metal, but nothing else either. For 7 precursors, its temperatures of decomposition were a mean 219 K from the published ones (42% of the absolute temperature; +162 K with its sign), or 120 K (23%; +40 K) if their carbon can become graphite, against 85 K for guessing their median. Many of the published ones are only upper bounds, and one is disputed. On the old cases, which are no test of the changes, it grew the metal in 19 of the 24 that did (RPBE in 4, and rev-vdW-DF2 in 2 if every adsorbate crowds every other), and wrongly in 3 of the 11 that didn't. It was off by 78 K (16%; +58 K) in 18 lowest reported temperatures of growth, against 47 K for guessing, and by 267 K (50%; +255 K) in 8 of decomposition, or 126 K (24%; +37 K) with graphite, against 86 K. Temperatures outside 50 to 650 °C count as those ends, and without graphite 9 of the 15 precursors didn't decompose below 650 °C. Most of the processes that grew the metal burn the ligands of Ru, Rh or Ir, and none confirms the model's growth from a chloride, or of a silicide or an aluminide. The model also missed our pass mark on published processes for Co, Cu, Ni, Pt, W and four nitrides, with no silicide or aluminide among them. They were listed beforehand, but the model was then changed after runs on closely related cycles, and a few weren't calculated. In rev-vdW-DF2 it grew the metal in 13 of 15 that did (7 if every adsorbate crowds every other, and 4 in RPBE), though two of those were only a Cu precursor's own decomposition. The count stayed at 13 until more of nitrogen's steps were added, which made it 14, but that came after these results had been seen, so the gain is no test. It grew the metal in just 2 of 12 more that had been set aside as poorer tests. It grew a conducting nitride in 2 of 10 that did, and only from 450 °C. Of 28 that gave an oxide, another nitride or nothing, it wrongly grew the conductor in 11 (4 with that crowding), and nothing in 14. With O₂ or O₃ as the only co-reactant, all 12 processes of Co, Cu, Ni and W really gave oxides, but it gave the metal in 7. It was off by a mean 122 K (23% of the absolute temperature; +89 K with its sign) in 11 lowest reported temperatures of growth, most of all on the nitrides, against 79 K for guessing their median. In 11 temperatures of decomposition, many only bounds and none on Cu or Ni, it was off by 264 K (51%; +264 K), or 135 K (26%; +84 K) with graphite, against 66 K. Those figures count as 650 °C the 2 that didn't grow below that, and the 7 that didn't decompose (1 with graphite)."], "members": [{"member": "Al(C2H5)3", "note": "None up to 923 K in rev-vdW-DF2, r²SCAN+rVV10, optB88-vdW and RPBE. The cycles already deposit from 548 K in rev-vdW-DF2 (solid C), 673 K in r²SCAN+rVV10 (solid C) and 648 K in optB88-vdW (solid C), and only the favouring of that solid keeps this from counting. How much of it would form wasn't calculated. For this halide the functionals may err downhill. rev-vdW-DF2's enthalpy of NiCl2(g) → Ni(s) + Cl2(g) at 25 °C is 0.29 eV, 63% under CCSD(T)'s 0.78 (which uses the metal's measured sublimation), and optB88-vdW's is near it. So their growth, above all by the precursor alone, may be false or begin too cold. Any metal from the precursor by itself grows at this compound face's rates, though it would soon cover the face, so such growth may be false. In rev-vdW-DF2 NiCl2's dose is over 10,000 times its vapour pressure at 50 to 275 °C, so it would probably just condense there. The model doesn't let it, so any growth there may be false. In rev-vdW-DF2 at 250 to 400 °C a dose converts or removes nearly all of the main solid in the one layer within reach, so with a deeper reach it might go on."}, {"member": "Al(CH3)2Cl and then H2", "note": "None up to 923 K in rev-vdW-DF2 and optB88-vdW. The cycles already deposit from 498 K in rev-vdW-DF2 (solid C) and 498 K in optB88-vdW (solid C), and only the favouring of that solid keeps this from counting. How much of it would form wasn't calculated. For this halide the functionals may err downhill. rev-vdW-DF2's enthalpy of NiCl2(g) → Ni(s) + Cl2(g) at 25 °C is 0.29 eV, 63% under CCSD(T)'s 0.78 (which uses the metal's measured sublimation), and optB88-vdW's is near it. So their growth, above all by the precursor alone, may be false or begin too cold. Any metal from the precursor by itself grows at this compound face's rates, though it would soon cover the face, so such growth may be false. In rev-vdW-DF2 NiCl2's dose is over 10,000 times its vapour pressure at 50 to 275 °C, so it would probably just condense there. The model doesn't let it, so any growth there may be false. At 250 °C in r²SCAN+rVV10 the cycles don't settle, but swing, and their mean is given. Such swings need the model's uniform layer, and may not be real. In rev-vdW-DF2 at 225 to 400 °C a dose converts or removes nearly all of the main solid in the one layer within reach, so with a deeper reach it might go on.", "r²SCAN+rVV10": 498.0, "RPBE": 648.0}, {"member": "Al(CH3)3", "note": "None up to 923 K in rev-vdW-DF2, r²SCAN+rVV10, optB88-vdW and RPBE. The cycles already deposit from 573 K in rev-vdW-DF2 (solid C), 673 K in r²SCAN+rVV10 (solid C) and 573 K in optB88-vdW (solid C), and only the favouring of that solid keeps this from counting. How much of it would form wasn't calculated. For this halide the functionals may err downhill. rev-vdW-DF2's enthalpy of NiCl2(g) → Ni(s) + Cl2(g) at 25 °C is 0.29 eV, 63% under CCSD(T)'s 0.78 (which uses the metal's measured sublimation), and optB88-vdW's is near it. So their growth, above all by the precursor alone, may be false or begin too cold. Any metal from the precursor by itself grows at this compound face's rates, though it would soon cover the face, so such growth may be false. In rev-vdW-DF2 NiCl2's dose is over 10,000 times its vapour pressure at 50 to 275 °C, so it would probably just condense there. The model doesn't let it, so any growth there may be false. At 375 °C in r²SCAN+rVV10 the cycles don't settle, but swing, and their mean is given. Such swings need the model's uniform layer, and may not be real. In rev-vdW-DF2 at 275 to 400 °C a dose converts or removes nearly all of the main solid in the one layer within reach, so with a deeper reach it might go on."}, {"member": "Al(CH3)3 and then H2", "note": "None up to 923 K in rev-vdW-DF2 and optB88-vdW. The cycles already deposit from 498 K in rev-vdW-DF2 (solid C) and 498 K in optB88-vdW (solid C), and only the favouring of that solid keeps this from counting. How much of it would form wasn't calculated. For this halide the functionals may err downhill. rev-vdW-DF2's enthalpy of NiCl2(g) → Ni(s) + Cl2(g) at 25 °C is 0.29 eV, 63% under CCSD(T)'s 0.78 (which uses the metal's measured sublimation), and optB88-vdW's is near it. So their growth, above all by the precursor alone, may be false or begin too cold. Any metal from the precursor by itself grows at this compound face's rates, though it would soon cover the face, so such growth may be false. In rev-vdW-DF2 NiCl2's dose is over 10,000 times its vapour pressure at 50 to 275 °C, so it would probably just condense there. The model doesn't let it, so any growth there may be false. At 250 °C in r²SCAN+rVV10 the cycles don't settle, but swing, and their mean is given. Such swings need the model's uniform layer, and may not be real. In rev-vdW-DF2 at 225 to 400 °C a dose converts or removes nearly all of the main solid in the one layer within reach, so with a deeper reach it might go on.", "r²SCAN+rVV10": 498.0, "RPBE": 923.0}, {"member": "Al(CH3CH(CH2)CH3)3", "note": "None up to 923 K in rev-vdW-DF2, r²SCAN+rVV10, optB88-vdW and RPBE. The cycles already deposit from 573 K in rev-vdW-DF2 (solid C), 623 K in r²SCAN+rVV10 (solid C) and 423 K in optB88-vdW (solid C), and only the favouring of that solid keeps this from counting. How much of it would form wasn't calculated. For this halide the functionals may err downhill. rev-vdW-DF2's enthalpy of NiCl2(g) → Ni(s) + Cl2(g) at 25 °C is 0.29 eV, 63% under CCSD(T)'s 0.78 (which uses the metal's measured sublimation), and optB88-vdW's is near it. So their growth, above all by the precursor alone, may be false or begin too cold. Any metal from the precursor by itself grows at this compound face's rates, though it would soon cover the face, so such growth may be false. In rev-vdW-DF2 NiCl2's dose is over 10,000 times its vapour pressure at 50 to 275 °C, so it would probably just condense there. The model doesn't let it, so any growth there may be false. At 325 °C in rev-vdW-DF2; 325 °C in optB88-vdW the cycles don't settle, but swing, and their mean is given. Such swings need the model's uniform layer, and may not be real. In rev-vdW-DF2 at 275 to 400 °C a dose converts or removes nearly all of the main solid in the one layer within reach, so with a deeper reach it might go on."}, {"member": "Al(N(CH3)2)3 and then H2", "note": "None up to 923 K in rev-vdW-DF2 and optB88-vdW. The cycles already deposit from 448 K in rev-vdW-DF2 (solid C), 523 K in r²SCAN+rVV10 (solid AlN) and 448 K in optB88-vdW (solid C), and only the favouring of that solid keeps this from counting. How much of it would form wasn't calculated. For this halide the functionals may err downhill. rev-vdW-DF2's enthalpy of NiCl2(g) → Ni(s) + Cl2(g) at 25 °C is 0.29 eV, 63% under CCSD(T)'s 0.78 (which uses the metal's measured sublimation), and optB88-vdW's is near it. So their growth, above all by the precursor alone, may be false or begin too cold. Any metal from the precursor by itself grows at this compound face's rates, though it would soon cover the face, so such growth may be false. In rev-vdW-DF2 NiCl2's dose is over 10,000 times its vapour pressure at 50 to 275 °C, so it would probably just condense there. The model doesn't let it, so any growth there may be false. Such swings need the model's uniform layer, and may not be real. In rev-vdW-DF2 at 150 and 200 to 400 °C a dose converts or removes nearly all of the main solid in the one layer within reach, so with a deeper reach it might go on.", "r²SCAN+rVV10": 573.0, "RPBE": 723.0}, {"member": "AlCl3 and then H2", "note": "None up to 923 K in rev-vdW-DF2, r²SCAN+rVV10, optB88-vdW and RPBE. For this halide the functionals may err downhill. rev-vdW-DF2's enthalpy of NiCl2(g) → Ni(s) + Cl2(g) at 25 °C is 0.29 eV, 63% under CCSD(T)'s 0.78 (which uses the metal's measured sublimation), and optB88-vdW's is near it. So their growth, above all by the precursor alone, may be false or begin too cold. Any metal from the precursor by itself grows at this compound face's rates, though it would soon cover the face, so such growth may be false. In rev-vdW-DF2 NiCl2's dose is over 10,000 times its vapour pressure at 50 to 275 °C, so it would probably just condense there. The model doesn't let it, so any growth there may be false."}, {"member": "AlH(CH3)2", "note": "None up to 923 K in rev-vdW-DF2, r²SCAN+rVV10, optB88-vdW and RPBE. The cycles already deposit from 573 K in rev-vdW-DF2 (solid C), 648 K in r²SCAN+rVV10 (solid C), 548 K in optB88-vdW (solid C) and 698 K in RPBE (solid C), and only the favouring of that solid keeps this from counting. How much of it would form wasn't calculated. For this halide the functionals may err downhill. rev-vdW-DF2's enthalpy of NiCl2(g) → Ni(s) + Cl2(g) at 25 °C is 0.29 eV, 63% under CCSD(T)'s 0.78 (which uses the metal's measured sublimation), and optB88-vdW's is near it. So their growth, above all by the precursor alone, may be false or begin too cold. Any metal from the precursor by itself grows at this compound face's rates, though it would soon cover the face, so such growth may be false. In rev-vdW-DF2 NiCl2's dose is over 10,000 times its vapour pressure at 50 to 275 °C, so it would probably just condense there. The model doesn't let it, so any growth there may be false. In rev-vdW-DF2 at 275 to 400 °C a dose converts or removes nearly all of the main solid in the one layer within reach, so with a deeper reach it might go on. Near or below the simulated amounts of Al(CH3)*, DFT's layers rebuild the face or react, so their saturation is unsure, and a real face may go on reacting."}, {"member": "AlH3(N(CH3)3)", "note": "None up to 923 K in rev-vdW-DF2 and RPBE. The cycles already deposit from 323 K in optB88-vdW (solid AlCl3), and only the favouring of that solid keeps this from counting. How much of it would form wasn't calculated. For this halide the functionals may err downhill. rev-vdW-DF2's enthalpy of NiCl2(g) → Ni(s) + Cl2(g) at 25 °C is 0.29 eV, 63% under CCSD(T)'s 0.78 (which uses the metal's measured sublimation), and optB88-vdW's is near it. So their growth, above all by the precursor alone, may be false or begin too cold. Any metal from the precursor by itself grows at this compound face's rates, though it would soon cover the face, so such growth may be false. AlCl or AlCl3 leaves as fast as its vapour pressure in the model allows at 175 °C in rev-vdW-DF2; 300 to 325 °C in r²SCAN+rVV10; 50 to 75 and 175 °C in optB88-vdW. That rate is an upper bound, and the pressure can be several powers of ten off, so any etching, onset or end of growth there is unsure. In rev-vdW-DF2 NiCl2's dose is over 10,000 times its vapour pressure at 50 to 275 °C, so it would probably just condense there. The model doesn't let it, so any growth there may be false. In rev-vdW-DF2 at 125 to 400 °C a dose converts or removes nearly all of the main solid in the one layer within reach, so with a deeper reach it might go on.", "r²SCAN+rVV10": 448.0, "optB88-vdW": 348.0}, {"member": "AlI3 and then H2", "note": "None up to 923 K in optB88-vdW. For this halide the functionals may err downhill. rev-vdW-DF2's enthalpy of NiCl2(g) → Ni(s) + Cl2(g) at 25 °C is 0.29 eV, 63% under CCSD(T)'s 0.78 (which uses the metal's measured sublimation), and optB88-vdW's is near it. So their growth, above all by the precursor alone, may be false or begin too cold. Any metal from the precursor by itself grows at this compound face's rates, though it would soon cover the face, so such growth may be false. In rev-vdW-DF2 NiCl2's dose is over 10,000 times its vapour pressure at 50 to 275 °C, so it would probably just condense there. The model doesn't let it, so any growth there may be false. In rev-vdW-DF2 at 400 °C more of the metal goes into Ni5Al3 than into NiAl. It counts as the film because the whole deposit is within 9 at.% of its composition. In rev-vdW-DF2 at 325 to 400 °C a dose converts or removes nearly all of the main solid in the one layer within reach, so with a deeper reach it might go on.", "rev-vdW-DF2": 673.0, "r²SCAN+rVV10": 748.0, "RPBE": 698.0}], "agreement": {"all methods but RPBE": {"on_each_member's_sign": {"agree": 2, "disagree": 0}, "on_each_pair's_order": {"agree": 0, "disagree": 0}}, "all methods": {"on_each_member's_sign": {"agree": 5, "disagree": 0}, "on_each_pair's_order": {"agree": 2, "disagree": 2, "too_close_to_tell": 2}}, "RPBE against r²SCAN+rVV10": {"on_each_member's_sign": {"agree": 4, "disagree": 0}, "on_each_pair's_order": {"agree": 2, "disagree": 2, "too_close_to_tell": 2}, "mean_difference": 169.0, "mean_absolute_difference_as_percent_of_the_mean_size": 33.4, "mean_absolute_difference_in_changes_between_members_as_percent_of_their_mean_size": 172.7}}}, {"quantity": "the width of the film's window of self-limited growth up to 400 °C, in K (25 for each temperature in it)", "methods_and_checks": ["Our own mean-field simulations of thermal ALD on one face of the film, every 25 °C from 50 to 650 °C, with rate constants from plane-wave DFT: rev-vdW-DF2's structures and vibrations, and each functional's single points. The model has only the film's own surface and buries free carbon only where a quantity says so, so it can miss the decomposition that ends a real window. It assumes that by-products never return, so that an uphill cycle can run, that a dose of Si or B limits itself, and that just one layer of a compound film can react in a cycle, and mixes freely. It also assumes that H and a co-reactant's own species don't crowd the precursor's, though in DFT's layers they do. Many windows rest on that, so a note gives rev-vdW-DF2's value with shared crowding where it differs. Each cycle has its own list of steps, whose choice can change a carbon-bearing precursor's growth hundreds of times, and decide whether there is any. A full layer can jam, since a step's products need their whole size in it, which can give a false lack of growth. Growth can be very sensitive to those sizes: making one residue 7% smaller cut one cycle's a hundredfold, and giving fragments that differ only in H their own sizes, in place of one, moved some onsets by over 200 K, in several functionals alike. Growth counts as the film's where it's near its composition, the precursor doesn't go on depositing with its residues, and no one foreign solid stays favoured, with over one atom a nm² of its foreign elements on the face, through all the doses (in unlimited growth, the precursor's) of the last cycle, or of most of the last ones where they swing. One usually is after some dose, so a real film may be impure. Growth doesn't count as self-limited where a longer dose of the precursor, or of a co-reactant with Al or Zn, was found to raise the deposit steeply, to several layers. All four functionals put every checked deposition from a halide, a carbonyl or RuO4 too far uphill, by about half of its enthalpy's mean size, so a lack of growth, or etching, may be false even where they agree. This model missed our pass mark against published processes (70% of each outcome right, and temperatures within 50 K, better than guessing their median and 75% in order). So did an earlier version, whose cases guided its changes. It ran at its own doses, on flat faces, and is fitted to no case, but wasn't built blind to any. Growth counted, self-limited or not, at any temperature that the paper tried, unless one foreign solid stayed favoured. The figures are rev-vdW-DF2's. Its new cases are too few for a pass. Of 6 processes that grew the metal, it grew it in 3, but all of those are just old cases with one more dose. In 6 that grew an oxide or a nitride, it grew no metal, but nothing else either. For 7 precursors, its temperatures of decomposition were a mean 219 K from the published ones (42% of the absolute temperature; +162 K with its sign), or 120 K (23%; +40 K) if their carbon can become graphite, against 85 K for guessing their median. Many of the published ones are only upper bounds, and one is disputed. On the old cases, which are no test of the changes, it grew the metal in 19 of the 24 that did (RPBE in 4, and rev-vdW-DF2 in 2 if every adsorbate crowds every other), and wrongly in 3 of the 11 that didn't. It was off by 78 K (16%; +58 K) in 18 lowest reported temperatures of growth, against 47 K for guessing, and by 267 K (50%; +255 K) in 8 of decomposition, or 126 K (24%; +37 K) with graphite, against 86 K. Temperatures outside 50 to 650 °C count as those ends, and without graphite 9 of the 15 precursors didn't decompose below 650 °C. Most of the processes that grew the metal burn the ligands of Ru, Rh or Ir, and none confirms the model's growth from a chloride, or of a silicide or an aluminide. The model also missed our pass mark on published processes for Co, Cu, Ni, Pt, W and four nitrides, with no silicide or aluminide among them. They were listed beforehand, but the model was then changed after runs on closely related cycles, and a few weren't calculated. In rev-vdW-DF2 it grew the metal in 13 of 15 that did (7 if every adsorbate crowds every other, and 4 in RPBE), though two of those were only a Cu precursor's own decomposition. The count stayed at 13 until more of nitrogen's steps were added, which made it 14, but that came after these results had been seen, so the gain is no test. It grew the metal in just 2 of 12 more that had been set aside as poorer tests. It grew a conducting nitride in 2 of 10 that did, and only from 450 °C. Of 28 that gave an oxide, another nitride or nothing, it wrongly grew the conductor in 11 (4 with that crowding), and nothing in 14. With O₂ or O₃ as the only co-reactant, all 12 processes of Co, Cu, Ni and W really gave oxides, but it gave the metal in 7. It was off by a mean 122 K (23% of the absolute temperature; +89 K with its sign) in 11 lowest reported temperatures of growth, most of all on the nitrides, against 79 K for guessing their median. In 11 temperatures of decomposition, many only bounds and none on Cu or Ni, it was off by 264 K (51%; +264 K), or 135 K (26%; +84 K) with graphite, against 66 K. Those figures count as 650 °C the 2 that didn't grow below that, and the 7 that didn't decompose (1 with graphite)."], "members": [{"member": "Al(C2H5)3", "note": "For this halide the functionals may err downhill. rev-vdW-DF2's enthalpy of NiCl2(g) → Ni(s) + Cl2(g) at 25 °C is 0.29 eV, 63% under CCSD(T)'s 0.78 (which uses the metal's measured sublimation), and optB88-vdW's is near it. So their growth, above all by the precursor alone, may be false or begin too cold. Any metal from the precursor by itself grows at this compound face's rates, though it would soon cover the face, so such growth may be false. In rev-vdW-DF2 NiCl2's dose is over 10,000 times its vapour pressure at 50 to 275 °C, so it would probably just condense there. The model doesn't let it, so any growth there may be false. In rev-vdW-DF2 at 250 to 400 °C a dose converts or removes nearly all of the main solid in the one layer within reach, so with a deeper reach it might go on.", "rev-vdW-DF2": 0.0, "r²SCAN+rVV10": 0.0, "optB88-vdW": 0.0, "RPBE": 0.0}, {"member": "Al(CH3)2Cl and then H2", "note": "For this halide the functionals may err downhill. rev-vdW-DF2's enthalpy of NiCl2(g) → Ni(s) + Cl2(g) at 25 °C is 0.29 eV, 63% under CCSD(T)'s 0.78 (which uses the metal's measured sublimation), and optB88-vdW's is near it. So their growth, above all by the precursor alone, may be false or begin too cold. Any metal from the precursor by itself grows at this compound face's rates, though it would soon cover the face, so such growth may be false. In rev-vdW-DF2 NiCl2's dose is over 10,000 times its vapour pressure at 50 to 275 °C, so it would probably just condense there. The model doesn't let it, so any growth there may be false. At 250 °C in r²SCAN+rVV10 the cycles don't settle, but swing, and their mean is given. Such swings need the model's uniform layer, and may not be real. In rev-vdW-DF2 at 225 to 400 °C a dose converts or removes nearly all of the main solid in the one layer within reach, so with a deeper reach it might go on.", "rev-vdW-DF2": 0.0, "optB88-vdW": 0.0, "RPBE": 50.0}, {"member": "Al(CH3)3", "note": "For this halide the functionals may err downhill. rev-vdW-DF2's enthalpy of NiCl2(g) → Ni(s) + Cl2(g) at 25 °C is 0.29 eV, 63% under CCSD(T)'s 0.78 (which uses the metal's measured sublimation), and optB88-vdW's is near it. So their growth, above all by the precursor alone, may be false or begin too cold. Any metal from the precursor by itself grows at this compound face's rates, though it would soon cover the face, so such growth may be false. In rev-vdW-DF2 NiCl2's dose is over 10,000 times its vapour pressure at 50 to 275 °C, so it would probably just condense there. The model doesn't let it, so any growth there may be false. At 375 °C in r²SCAN+rVV10 the cycles don't settle, but swing, and their mean is given. Such swings need the model's uniform layer, and may not be real. In rev-vdW-DF2 at 275 to 400 °C a dose converts or removes nearly all of the main solid in the one layer within reach, so with a deeper reach it might go on.", "rev-vdW-DF2": 0.0, "r²SCAN+rVV10": 0.0, "optB88-vdW": 0.0, "RPBE": 0.0}, {"member": "Al(CH3)3 and then H2", "note": "For this halide the functionals may err downhill. rev-vdW-DF2's enthalpy of NiCl2(g) → Ni(s) + Cl2(g) at 25 °C is 0.29 eV, 63% under CCSD(T)'s 0.78 (which uses the metal's measured sublimation), and optB88-vdW's is near it. So their growth, above all by the precursor alone, may be false or begin too cold. Any metal from the precursor by itself grows at this compound face's rates, though it would soon cover the face, so such growth may be false. In rev-vdW-DF2 NiCl2's dose is over 10,000 times its vapour pressure at 50 to 275 °C, so it would probably just condense there. The model doesn't let it, so any growth there may be false. At 250 °C in r²SCAN+rVV10 the cycles don't settle, but swing, and their mean is given. Such swings need the model's uniform layer, and may not be real. In rev-vdW-DF2 at 225 to 400 °C a dose converts or removes nearly all of the main solid in the one layer within reach, so with a deeper reach it might go on.", "rev-vdW-DF2": 0.0, "r²SCAN+rVV10": 150.0, "optB88-vdW": 0.0, "RPBE": 0.0}, {"member": "Al(CH3CH(CH2)CH3)3", "note": "For this halide the functionals may err downhill. rev-vdW-DF2's enthalpy of NiCl2(g) → Ni(s) + Cl2(g) at 25 °C is 0.29 eV, 63% under CCSD(T)'s 0.78 (which uses the metal's measured sublimation), and optB88-vdW's is near it. So their growth, above all by the precursor alone, may be false or begin too cold. Any metal from the precursor by itself grows at this compound face's rates, though it would soon cover the face, so such growth may be false. In rev-vdW-DF2 NiCl2's dose is over 10,000 times its vapour pressure at 50 to 275 °C, so it would probably just condense there. The model doesn't let it, so any growth there may be false. At 325 °C in rev-vdW-DF2; 325 °C in optB88-vdW the cycles don't settle, but swing, and their mean is given. Such swings need the model's uniform layer, and may not be real. In rev-vdW-DF2 at 275 to 400 °C a dose converts or removes nearly all of the main solid in the one layer within reach, so with a deeper reach it might go on.", "rev-vdW-DF2": 0.0, "r²SCAN+rVV10": 0.0, "optB88-vdW": 0.0, "RPBE": 0.0}, {"member": "Al(N(CH3)2)3 and then H2", "note": "For this halide the functionals may err downhill. rev-vdW-DF2's enthalpy of NiCl2(g) → Ni(s) + Cl2(g) at 25 °C is 0.29 eV, 63% under CCSD(T)'s 0.78 (which uses the metal's measured sublimation), and optB88-vdW's is near it. So their growth, above all by the precursor alone, may be false or begin too cold. Any metal from the precursor by itself grows at this compound face's rates, though it would soon cover the face, so such growth may be false. In rev-vdW-DF2 NiCl2's dose is over 10,000 times its vapour pressure at 50 to 275 °C, so it would probably just condense there. The model doesn't let it, so any growth there may be false. Such swings need the model's uniform layer, and may not be real. In rev-vdW-DF2 at 150 and 200 to 400 °C a dose converts or removes nearly all of the main solid in the one layer within reach, so with a deeper reach it might go on.", "rev-vdW-DF2": 0.0, "optB88-vdW": 0.0, "RPBE": 0.0}, {"member": "AlCl3 and then H2", "note": "For this halide the functionals may err downhill. rev-vdW-DF2's enthalpy of NiCl2(g) → Ni(s) + Cl2(g) at 25 °C is 0.29 eV, 63% under CCSD(T)'s 0.78 (which uses the metal's measured sublimation), and optB88-vdW's is near it. So their growth, above all by the precursor alone, may be false or begin too cold. Any metal from the precursor by itself grows at this compound face's rates, though it would soon cover the face, so such growth may be false. In rev-vdW-DF2 NiCl2's dose is over 10,000 times its vapour pressure at 50 to 275 °C, so it would probably just condense there. The model doesn't let it, so any growth there may be false.", "rev-vdW-DF2": 0.0, "r²SCAN+rVV10": 0.0, "optB88-vdW": 0.0, "RPBE": 0.0}, {"member": "AlH(CH3)2", "note": "For this halide the functionals may err downhill. rev-vdW-DF2's enthalpy of NiCl2(g) → Ni(s) + Cl2(g) at 25 °C is 0.29 eV, 63% under CCSD(T)'s 0.78 (which uses the metal's measured sublimation), and optB88-vdW's is near it. So their growth, above all by the precursor alone, may be false or begin too cold. Any metal from the precursor by itself grows at this compound face's rates, though it would soon cover the face, so such growth may be false. In rev-vdW-DF2 NiCl2's dose is over 10,000 times its vapour pressure at 50 to 275 °C, so it would probably just condense there. The model doesn't let it, so any growth there may be false. In rev-vdW-DF2 at 275 to 400 °C a dose converts or removes nearly all of the main solid in the one layer within reach, so with a deeper reach it might go on. Near or below the simulated amounts of Al(CH3)*, DFT's layers rebuild the face or react, so their saturation is unsure, and a real face may go on reacting.", "rev-vdW-DF2": 0.0, "r²SCAN+rVV10": 0.0, "optB88-vdW": 0.0, "RPBE": 0.0}, {"member": "AlH3(N(CH3)3)", "note": "For this halide the functionals may err downhill. rev-vdW-DF2's enthalpy of NiCl2(g) → Ni(s) + Cl2(g) at 25 °C is 0.29 eV, 63% under CCSD(T)'s 0.78 (which uses the metal's measured sublimation), and optB88-vdW's is near it. So their growth, above all by the precursor alone, may be false or begin too cold. Any metal from the precursor by itself grows at this compound face's rates, though it would soon cover the face, so such growth may be false. AlCl or AlCl3 leaves as fast as its vapour pressure in the model allows at 175 °C in rev-vdW-DF2; 300 to 325 °C in r²SCAN+rVV10; 50 to 75 and 175 °C in optB88-vdW. That rate is an upper bound, and the pressure can be several powers of ten off, so any etching, onset or end of growth there is unsure. In rev-vdW-DF2 NiCl2's dose is over 10,000 times its vapour pressure at 50 to 275 °C, so it would probably just condense there. The model doesn't let it, so any growth there may be false. In rev-vdW-DF2 at 125 to 400 °C a dose converts or removes nearly all of the main solid in the one layer within reach, so with a deeper reach it might go on.", "rev-vdW-DF2": 0.0, "r²SCAN+rVV10": 0.0, "optB88-vdW": 0.0, "RPBE": 0.0}, {"member": "AlI3 and then H2", "note": "For this halide the functionals may err downhill. rev-vdW-DF2's enthalpy of NiCl2(g) → Ni(s) + Cl2(g) at 25 °C is 0.29 eV, 63% under CCSD(T)'s 0.78 (which uses the metal's measured sublimation), and optB88-vdW's is near it. So their growth, above all by the precursor alone, may be false or begin too cold. Any metal from the precursor by itself grows at this compound face's rates, though it would soon cover the face, so such growth may be false. In rev-vdW-DF2 NiCl2's dose is over 10,000 times its vapour pressure at 50 to 275 °C, so it would probably just condense there. The model doesn't let it, so any growth there may be false. In rev-vdW-DF2 at 400 °C more of the metal goes into Ni5Al3 than into NiAl. It counts as the film because the whole deposit is within 9 at.% of its composition. In rev-vdW-DF2 at 325 to 400 °C a dose converts or removes nearly all of the main solid in the one layer within reach, so with a deeper reach it might go on.", "r²SCAN+rVV10": 0.0, "optB88-vdW": 0.0, "RPBE": 0.0}]}]}